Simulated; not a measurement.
{"material": "P-6m2 WC(10-10) on Ibam Ba₂ZnAs₂(110)", "family": "metals on semiconductors and insulators", "design": {"substrate": "Ba2ZnAs2", "film": "WC", "fit": 1}, "method": "One abrupt interface between two stoichiometric slabs in vacuum, at 0 K, with the film strained to the substrate. Indices are on the axes of each space group's standard setting. Each crystal was relaxed beforehand in r²SCAN+rVV10 in VASP. The learned potential PET-MAD ranked its faces and endings, and with D3 chose the arrangement, and but for magnetic metals and some other magnets set the film's thinning and inner displacements and each slab's far face, which DFT holds as they are. r²SCAN+rVV10 in our DFT code (PAW, 480 eV, dipole correction) relaxed up to 6 Å on each side of the interface, and the same atoms of each slab alone, for up to three pairs of endings. The values are those of the pair with the highest work of separation less the cost of its two cuts, which is the potential's less what the bare slabs gain in DFT. Band edges are those of the unstrained bulk crystals in HSE06, plus any spin–orbit shift from r²SCAN in VASP, lined up by the atoms' potentials in each slab's middle, and followed to the interface along any field there.", "check_against_measurements": {"summary": "The barriers were compared with published measurements on 249 pairs, whatever face was measured and with a pair's two barriers related by its measured gap, and were 0.45 eV off for electrons and 0.53 for holes (root mean square), with the largest misses on wide gaps. Their differences between two substrates under one metal beat predicting none, though for electrons only narrowly without the gaps of over 5 eV, but those between two metals on one substrate didn't: they were 0.44 eV off against 0.38, though 70% of those measured at 0.2 eV or more had the right sign. The works were compared with those of 62 pairs, mostly from liquid drops on ceramics or glass and then raised by 28% (the median by which the solid metals' calculated surface energies exceed their liquids' measured surface tensions), and were 0.76 J/m² too high on average, most of all on nitrides, SiC and diamond, and their differences were worse than predicting none (1.04 against 0.54 J/m²). The dipole is unchecked. Where two metals' barriers were calculated to differ by 0.65 eV or more, the measured difference was typically a third of that, so a ranking of metals is the calculation's, and may not hold in real contacts. The 25 electron barriers that were calculated at 0.6 eV or less, with 1.5 eV or more for holes, were 0.5 eV too low on average. About a fifth of the library was added after this comparison: most of its magnets, ordered alloys and semimetals, every crystal of over 24 atoms, and those with Pr, Nd or a noble gas. Eleven electron barriers with those metals, seven of them Cr's, were then 0.77 eV off, or 0.43 without Cr on BN, which was 2.2 eV too low. Three more were stopped unfinished.", "properties": {"electron barrier": {"bar": "missed, with an error in a change of substrate of 0.63 eV, against a bar of 0.40 and 1.31 for predicting no change", "least_change_taken_as_resolved": "0.65 eV"}, "hole barrier": {"bar": "missed, with an error in a change of substrate of 0.80 eV, against a bar of 0.40 and 1.71 for predicting no change", "least_change_taken_as_resolved": "0.8 eV"}}, "failed": {"a barrier's change between two metals on one substrate": "an error of 0.44 eV, against a bar of 0.40 and 0.38 for predicting no change", "work of separation": "an error in a change of 1.04 J/m², against a bar of 0.45 and 0.54 for predicting no change"}}, "known_limit": "Against measurements of liquid metals on crystals with a gap, this method's works of separation did worse than predicting no change. They are those of ideal, clean faces, and can be many times the measured ones, above all on diamond, SiC and nitrides. Our DFT code often warns that a k-mesh, which is shifted off Γ, lacks the crystal's symmetry. For 107 bulk crystals with that warning, the HSE06 gaps were within 0.1 eV of VASP's. Its effect on the slabs is untested.", "warnings": ["Nothing tests how far the two crystals would react in time, or whether this interface could be grown. Other faces, endings or oxygen contents can give very different values."], "caution": "Some of these results are doubtful; see the notes after them.", "substrate": {"formula": "Ba2ZnAs2", "space_group": "Ibam", "lattice_lengths_A": [6.881, 13.437, 6.543], "face": "(110)", "cells_in_the_ending": 1, "outer_planes_before_relaxing": "Ba, As at 0.8 Å, Ba at 1.7 Å, As at 2.1 Å", "on_the_relaxed_bare_face": "each element's outermost atom lies at a depth of 0.0 Å for Ba, 0.7 Å for As and 2.6 Å for Zn", "hse06_gap_eV": 1.12, "r2scan_rvv10_gap_without_spin_orbit_coupling_eV": 0.87, "spin_orbit_coupling_included": true, "bare_ionisation_energy_eV": 2.54, "bare_electron_affinity_eV": 1.42}, "film": {"formula": "WC", "space_group": "P-6m2", "lattice_lengths_A": [2.905, 2.905, 2.833], "face": "(10-10)", "cells_in_the_ending": 1, "outer_planes_before_relaxing": "C, W at 0.8 Å, C at 2.5 Å", "on_the_relaxed_bare_face": "each element's outermost atom lies at a depth of 0.0 Å for C and 0.6 Å for W", "note": "The lattice lengths are the unstrained crystal's, and the bare levels the strained film's.", "bare_work_function_eV": 5.49}, "fit": "6 cells of WC(10-10) on 1 of Ba₂ZnAs₂(110), with [2-42-3] along [001], in 49.4 Å² and 100 atoms; the film is strained by +3.5% and −3.4% in the plane and +0.0% along its normal", "values": {"electron_barrier_eV": 1.04, "hole_barrier_eV": 0.08, "work_of_separation_J_per_m2": 0.93, "shortest_distance_across_A": 2.9, "interface_dipole_eV": 3.02}, "standard_errors": {"electron_barrier_eV": 0.2, "hole_barrier_eV": 0.2, "interface_dipole_eV": 0.2}, "definitions": {"electron_barrier_eV": "The substrate's conduction edge less the Fermi level.", "hole_barrier_eV": "The Fermi level less the substrate's valence edge.", "work_of_separation_J_per_m2": "The energy to part the interface into two relaxed slabs, with the film still strained.", "shortest_distance_across_A": "The shortest distance between an atom of the substrate and one of the film.", "interface_dipole_eV": "How far joining raises the film's levels against the substrate's, from where a common vacuum level puts them.", "standard_errors": "Rough allowances for tied endings, a field in a slab, charge in r²SCAN's bands or a semimetal's gap on the k-mesh. They aren't statistical, and leave out the method's own error."}, "search": ["the learned potential PET-MAD, with D3's dispersion, relaxed 32 placings, and has a work of separation of 0.90 J/m² for this one", "Ba₂ZnAs₂ ends, before relaxing and in one cell of its face, in Ba, As at 0.8 Å, Ba at 1.7 Å, As at 2.1 Å", "WC ends, before relaxing and in one cell of its face, in C, W at 0.8 Å, C at 2.5 Å"], "other_endings": [], "bonding": "shortest distance across 2.90 Å (C–Ba, the film's atom first); contacts within 1.17 times their covalent radii and 0.7 Å of both atoms' shortest: C–Ba 10.1 per nm² at 2.90–3.26 Å, W–Ba 2.0 per nm² at 3.20 Å", "structure": {"cell_A": [[6.543, 0.0, 0.0], [-3.271, 7.548, 0.0], [0.0, 0.0, 50.4]], "symbols": "Ba As Ba As Zn Zn As Ba As Ba Ba As Ba As Zn Zn As Ba As Ba Ba As Ba As Zn Zn As Ba As Ba Ba As Ba As Zn Zn As Ba As Ba W C W C W C W C W C W C W C W C W C W C W C W C W C W C W C W C W C W C W C W C W C W C W C W C W C W C W C W C W C W C", "substrate_atoms": 40, "positions_from_the_learned_potential_A": [[-0.0, 1.23, 6.94], [3.27, 1.23, 7.61], [3.27, 4.4, 8.48], [-0.0, 3.68, 8.91], [1.69, 1.82, 9.53], [4.85, 1.82, 9.53], [3.27, 7.46, 9.99], [-0.0, 6.68, 10.36], [3.27, 2.52, 11.38], [-0.0, 2.57, 12.18], [3.27, 5.56, 12.87], [-0.0, 5.62, 13.69], [3.27, 1.34, 14.57], [0.0, 0.64, 15.01], [-1.64, 6.27, 15.58], [1.64, 6.27, 15.58], [3.27, 4.35, 16.16], [0.0, 3.65, 16.6], [0.0, 6.93, 17.48], [3.27, 6.98, 18.3], [3.27, 2.43, 18.99], [-0.0, 2.48, 19.82], [-0.0, 5.76, 20.69], [3.27, 5.05, 21.13], [4.91, 3.14, 21.71], [1.64, 3.14, 21.71], [3.27, 1.22, 22.28], [0.0, 0.52, 22.72], [0.0, 3.79, 23.6], [3.27, 3.84, 24.43], [0.0, 6.84, 25.11], [3.27, 6.93, 25.76], [-0.0, 2.58, 27.02], [3.27, 1.81, 27.26], [1.76, 7.23, 27.75], [-1.75, 7.28, 27.74], [-0.02, 5.56, 28.32], [3.37, 4.86, 29.91], [-0.01, 0.47, 29.56], [3.26, 0.67, 30.3], [2.18, 3.33, 43.46], [3.0, 5.22, 42.75], [3.55, 3.97, 41.04], [1.64, 4.59, 40.19], [2.18, 3.34, 38.5], [3.0, 5.22, 37.67], [3.55, 3.96, 35.99], [1.64, 4.59, 35.17], [2.2, 3.33, 33.43], [3.0, 5.22, 32.78], [-1.64, 4.59, 43.46], [-0.82, 6.48, 42.75], [-0.27, 5.22, 41.04], [-2.18, 5.85, 40.19], [-1.63, 4.59, 38.5], [-0.81, 6.48, 37.67], [-0.27, 5.22, 35.99], [-2.18, 5.85, 35.16], [-1.64, 4.59, 33.44], [-0.8, 6.48, 32.83], [1.09, 5.85, 43.46], [5.18, 0.19, 42.75], [2.46, 6.48, 41.04], [0.55, 7.11, 40.19], [1.09, 5.85, 38.5], [5.19, 0.19, 37.67], [2.46, 6.48, 35.99], [0.55, 7.1, 35.19], [1.1, 5.85, 33.44], [5.17, 0.18, 32.85], [-2.73, 7.11, 43.46], [1.36, 1.45, 42.75], [1.91, 0.19, 41.04], [0.0, 0.82, 40.19], [-2.72, 7.11, 38.5], [1.37, 1.45, 37.67], [1.91, 0.19, 35.99], [-0.0, 0.81, 35.16], [-2.71, 7.1, 33.43], [1.38, 1.45, 32.88], [3.27, 0.82, 43.46], [4.09, 2.7, 42.75], [4.64, 1.45, 41.04], [2.73, 2.08, 40.19], [3.27, 0.82, 38.5], [4.09, 2.7, 37.67], [4.64, 1.45, 36.0], [2.74, 2.08, 35.18], [3.27, 0.82, 33.51], [4.09, 2.7, 32.76], [-0.55, 2.07, 43.46], [0.27, 3.96, 42.75], [0.82, 2.71, 41.04], [-1.09, 3.33, 40.19], [-0.54, 2.08, 38.5], [0.28, 3.96, 37.67], [0.82, 2.71, 35.99], [-1.09, 3.33, 35.16], [-0.56, 2.07, 33.43], [0.28, 3.96, 32.88]], "relaxed_positions_A": [[-0.0, 1.23, 6.94], [3.27, 1.23, 7.61], [3.27, 4.4, 8.48], [-0.0, 3.68, 8.91], [1.69, 1.82, 9.53], [4.85, 1.82, 9.53], [3.27, 7.46, 9.99], [-0.0, 6.68, 10.36], [3.27, 2.52, 11.38], [0.0, 2.57, 12.18], [3.27, 5.56, 12.87], [0.0, 5.62, 13.69], [3.27, 1.34, 14.57], [0.0, 0.64, 15.01], [-1.64, 6.27, 15.58], [1.64, 6.27, 15.58], [3.27, 4.35, 16.16], [0.0, 3.65, 16.6], [0.0, 6.93, 17.48], [3.27, 6.98, 18.3], [3.27, 2.43, 18.99], [0.0, 2.48, 19.82], [0.0, 5.76, 20.69], [3.27, 5.05, 21.13], [4.91, 3.14, 21.71], [1.64, 3.14, 21.71], [3.27, 1.22, 22.28], [0.0, 0.52, 22.72], [0.0, 3.79, 23.6], [3.27, 3.84, 24.43], [0.0, 6.84, 25.11], [3.27, 6.92, 25.82], [0.0, 2.6, 26.98], [3.27, 1.84, 27.27], [1.74, 7.27, 27.79], [-1.74, 7.24, 27.79], [0.01, 5.56, 28.34], [3.31, 4.85, 29.88], [-0.0, 0.55, 29.62], [3.26, 0.72, 30.29], [2.18, 3.34, 43.42], [3.0, 5.23, 42.71], [3.55, 3.98, 41.0], [1.64, 4.6, 40.15], [2.19, 3.35, 38.47], [3.01, 5.23, 37.64], [3.55, 3.98, 35.95], [1.64, 4.6, 35.13], [2.19, 3.34, 33.42], [3.01, 5.24, 32.74], [-1.63, 4.6, 43.42], [-0.82, 6.49, 42.71], [-0.27, 5.23, 41.0], [-2.18, 5.86, 40.15], [-1.63, 4.6, 38.47], [-0.81, 6.49, 37.64], [-0.27, 5.23, 35.95], [-2.17, 5.87, 35.13], [-1.63, 4.6, 33.42], [-0.8, 6.49, 32.79], [1.09, 5.86, 43.42], [5.18, 0.2, 42.71], [2.46, 6.49, 41.0], [0.55, 7.12, 40.15], [1.1, 5.86, 38.47], [5.19, 0.2, 37.64], [2.46, 6.49, 35.95], [0.55, 7.11, 35.15], [1.11, 5.87, 33.42], [5.16, 0.2, 32.79], [-2.73, 7.12, 43.42], [1.36, 1.46, 42.71], [1.91, 0.2, 41.0], [0.01, 0.83, 40.15], [-2.72, 7.12, 38.47], [1.37, 1.46, 37.64], [1.91, 0.2, 35.96], [0.01, 0.83, 35.12], [-2.71, 7.12, 33.4], [1.39, 1.46, 32.79], [3.27, 0.83, 43.42], [4.09, 2.71, 42.71], [4.64, 1.46, 41.0], [2.73, 2.09, 40.15], [3.28, 0.83, 38.47], [4.1, 2.72, 37.64], [4.65, 1.46, 35.96], [2.73, 2.09, 35.15], [3.28, 0.83, 33.49], [4.09, 2.72, 32.72], [-0.54, 2.09, 43.42], [0.27, 3.97, 42.71], [0.82, 2.72, 41.0], [-1.09, 3.35, 40.15], [-0.54, 2.09, 38.47], [0.28, 3.97, 37.64], [0.82, 2.72, 35.95], [-1.09, 3.34, 35.12], [-0.55, 2.09, 33.4], [0.28, 3.97, 32.82]], "largest_force_eV_per_A": 0.064}, "notes_on_the_results": {"warnings": ["The Fermi level has reached r²SCAN's own valence band, whose carriers hold it back, so the barriers are less sure. The edges are read just behind the relaxed atoms."]}, "run_times": ["structure search with the learned potential PET-MAD and D3 (100 atoms): 139 s on 16 vCPUs (AMD EPYC).", "r²SCAN+rVV10 potentials and edges of a bulk crystal in our DFT code (10 atoms): 11 s on 16 vCPUs (AMD EPYC).", "HSE06 band edges of a bulk crystal in our DFT code (10 atoms): 13 s on 16 vCPUs (AMD EPYC).", "r²SCAN+rVV10 relaxation of a slab in our DFT code, 3 runs (40 to 100 atoms): 76 to 736 s each on 16 vCPUs (Intel Xeon).", "r²SCAN+rVV10 single point of a slab in our DFT code, 3 runs (40 to 100 atoms): 73 to 347 s each on 16 vCPUs (Intel Xeon)."]}